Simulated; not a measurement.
{"material": "Cm ScAl₃N₄(010) [wurtzite (11-20)] on Fm-3m HfO₂(110)", "family": "junctions of semiconductors and insulators", "design": {"substrate": "HfO2 Fm-3m", "film": "ScAl3N4", "fit": 1}, "method": "One abrupt interface between two stoichiometric slabs in vacuum, at 0 K, with the film strained to the substrate. Indices are on the axes of each space group's standard setting. Each crystal was relaxed beforehand in r²SCAN+rVV10 in VASP. The learned potential PET-MAD ranked its faces and endings, and with D3 chose the arrangement, and but for magnetic metals and some other magnets set the film's thinning and inner displacements and each slab's far face, which DFT holds as they are. r²SCAN+rVV10 in our DFT code (PAW, 480 eV, dipole correction) relaxed up to 6 Å on each side of the interface, and the same atoms of each slab alone, for up to three pairs of endings. The values are those of the pair with the highest work of separation less the cost of its two cuts, which is the potential's less what the bare slabs gain in DFT. Band edges are those of the unstrained bulk crystals in HSE06, plus any spin–orbit shift from r²SCAN in VASP, lined up by the atoms' potentials in each slab's middle, and followed to the interface along any field there.", "check_against_measurements": {"summary": "The valence offsets were compared with published measurements on 103 pairs, whatever face was measured, and the conduction offsets on 40, many of them derived from measured gaps. They were 0.91 and 0.93 eV off (root mean square). Half of the valence offsets were within 0.38 eV, but 19 missed by over 1 eV, and the worst by 3.9 eV. Sorted afterwards, those with a face that is said to be made neutral by a partly filled plane, or with a warning of a field, did no better than predicting no change, and those with a gap of over 6 eV were about 1.2 eV off. The work and the dipole are unchecked. About a fifth of the library was added after this comparison: most of its magnets, ordered alloys and semimetals, every crystal of over 24 atoms, and those with Pr, Nd or a noble gas.", "properties": {"valence offset": {"bar": "missed, with a mean error in a change of 0.92 eV, against a bar of 0.35 and 1.76 for predicting no change", "least_change_taken_as_resolved": "0.95 eV"}, "conduction offset": {"bar": "missed, with a mean error in a change of 0.70 eV, against a bar of 0.35 and 1.42 for predicting no change", "least_change_taken_as_resolved": "0.95 eV"}}}, "known_limit": "Our DFT code often warns that a k-mesh, which is shifted off Γ, lacks the crystal's symmetry. For 107 bulk crystals with that warning, the HSE06 gaps were within 0.1 eV of VASP's. Its effect on the slabs is untested.", "warnings": ["ScAl₃N₄ is a small ordered cell, which stands for a crystal whose mixed atoms are usually disordered. Its gap and band edges may differ from a random one's by a few tenths of an eV.", "Nothing tests how far the two crystals would react in time, or whether this interface could be grown. Other faces, endings or oxygen contents can give very different values."], "caution": "Some of these results are doubtful; see the notes after them.", "substrate": {"formula": "HfO2", "space_group": "Fm-3m", "lattice_lengths_A": [5.038, 5.038, 5.038], "face": "(110)", "cells_in_the_ending": 1, "outer_planes_before_relaxing": "HfO₂, HfO₂ at 1.8 Å", "on_the_relaxed_bare_face": "each element's outermost atom lies at a depth of 0.0 Å for O and 0.3 Å for Hf", "hse06_gap_eV": 5.43, "r2scan_rvv10_gap_without_spin_orbit_coupling_eV": 4.29, "spin_orbit_coupling_included": true, "bare_ionisation_energy_eV": 6.61, "bare_electron_affinity_eV": 1.18}, "film": {"formula": "ScAl3N4", "space_group": "Cm", "lattice_lengths_A": [11.554, 3.202, 5.592], "face": "(010)", "cells_in_the_ending": 1, "outer_planes_before_relaxing": "ScAl₃N₄, ScAl₃N₄ at 1.6 Å", "on_the_relaxed_bare_face": "each element's outermost atom lies at a depth of 0.0 Å for Sc, 0.1 Å for N and 0.4 Å for Al", "note": "The lattice lengths are the unstrained crystal's, and the bare levels the strained film's.", "hse06_gap_eV": 5.04, "r2scan_rvv10_gap_without_spin_orbit_coupling_eV": 4.23, "spin_orbit_coupling_included": false, "bare_ionisation_energy_eV": 5.99, "bare_electron_affinity_eV": 0.95}, "fit": "2 cells of ScAl₃N₄(010) on 6 of HfO₂(110), with [101] along [001], in 107.7 Å² and 390 atoms; the film is strained by −0.4% and −4.4% in the plane and +2.3% along its normal", "values": {"valence_offset_eV": 1.2, "conduction_offset_eV": 0.8, "work_of_separation_J_per_m2": 1.99, "shortest_distance_across_A": 1.78, "interface_dipole_eV": 0.58, "alignment": "staggered (type II), with the lower conduction edge in HfO₂ and the higher valence edge in ScAl₃N₄"}, "standard_errors": {}, "definitions": {"valence_offset_eV": "The film's valence edge less the substrate's.", "conduction_offset_eV": "The film's conduction edge less the substrate's.", "work_of_separation_J_per_m2": "The energy to part the interface into two relaxed slabs, with the film still strained.", "shortest_distance_across_A": "The shortest distance between an atom of the substrate and one of the film.", "interface_dipole_eV": "How far joining raises the film's levels against the substrate's, from where a common vacuum level puts them."}, "search": ["the learned potential PET-MAD, with D3's dispersion, relaxed 32 placings, and has a work of separation of 2.06 J/m² for this one", "HfO₂ ends, before relaxing and in one cell of its face, in HfO₂, HfO₂ at 1.8 Å", "ScAl₃N₄ ends, before relaxing and in one cell of its face, in ScAl₃N₄, ScAl₃N₄ at 1.6 Å", "ScAl₃N₄'s indices are on its ordered cell's axes, and its (010) is the (11-20) face of its parent wurtzite"], "other_endings": [], "bonding": "shortest distance across 1.78 Å (Al–O, the film's atom first); contacts within 1.17 times their covalent radii and 0.7 Å of both atoms' shortest: Al–O 4.6 per nm² at 1.78–1.86 Å, Sc–O 2.8 per nm² at 1.96–2.33 Å, N–Hf 5.6 per nm² at 2.18–2.40 Å", "structure": {"cell_A": [[0.0, 10.076, 0.0], [-10.687, 0.0, 0.0], [0.0, 0.0, 51.84]], "symbols": "Hf O O Hf O O Hf O O Hf O O Hf O O Hf O O Hf O O Hf O O Hf O O Hf O O Hf O O Hf O O Hf O O Hf O O Hf O O Hf O O Hf O O Hf O O Hf O O Hf O O Hf O O Hf O O Hf O O Hf O O Hf O O Hf O O Hf O O Hf O O Hf O O Hf O O Hf O O Hf O O Hf O O Hf O O Hf O O Hf O O Hf O O Hf O O Hf O O Hf O O Hf O O Hf O O Hf O O Hf O O Hf O O Hf O O Hf O O Hf O O Hf O O Hf O O Hf O O Hf O O Hf O O Hf O O Hf O O Hf O O Hf O O Hf O O Hf O O Hf O O Hf O O Hf O O Hf O O Hf O O Hf O O Hf O O Sc Al Al Al N N N N Sc Al Al Al N N N N Sc Al Al Al N N N N Sc Al Al Al N N N N Sc Al Al Al N N N N Sc Al Al Al N N N N Sc Al Al Al N N N N Sc Al Al Al N N N N Sc Al Al Al N N N N Sc Al Al Al N N N N Sc Al Al Al N N N N Sc Al Al Al N N N N Sc Al Al Al N N N N Sc Al Al Al N N N N Sc Al Al Al N N N N Sc Al Al Al N N N N Sc Al Al Al N N N N Sc Al Al Al N N N N Sc Al Al Al N N N N Sc Al Al Al N N N N Sc Al Al Al N N N N Sc Al Al Al N N N N Sc Al Al Al N N N N Sc Al Al Al N N N N", "substrate_atoms": 198, "positions_from_the_learned_potential_A": [[-3.56, 10.07, 7.04], [-5.34, 1.21, 6.79], [-5.34, 3.82, 6.78], [-5.34, 2.52, 8.44], [-3.56, 3.76, 8.61], [-7.12, 1.26, 8.61], [-7.13, 0.0, 10.46], [-5.34, 1.26, 10.39], [-5.34, 3.78, 10.39], [-5.34, 2.52, 12.18], [-7.12, 3.78, 12.18], [-3.56, 1.26, 12.18], [-7.12, 0.0, 13.96], [-5.34, 1.26, 13.96], [-5.34, 3.78, 13.96], [-5.34, 2.52, 15.74], [-7.12, 3.78, 15.74], [-7.12, 1.26, 15.74], [-7.12, 0.0, 17.52], [-5.34, 1.26, 17.52], [-5.34, 3.78, 17.52], [-5.34, 2.52, 19.3], [-7.12, 3.78, 19.3], [-7.12, 1.26, 19.3], [-7.07, 10.04, 21.04], [-5.56, 1.32, 21.13], [-5.2, 3.8, 21.18], [-5.28, 2.7, 22.96], [-7.14, 4.14, 22.78], [-7.07, 1.73, 23.43], [-7.31, 0.18, 24.77], [-4.2, 1.52, 25.1], [-5.58, 3.96, 24.66], [-3.56, 5.03, 7.04], [-5.34, 6.25, 6.79], [-5.34, 8.86, 6.78], [-5.34, 7.55, 8.44], [-3.56, 8.8, 8.61], [-7.12, 6.3, 8.61], [-7.13, 5.04, 10.46], [-5.34, 6.3, 10.39], [-5.34, 8.82, 10.39], [-5.34, 7.56, 12.18], [-7.12, 8.82, 12.18], [-3.56, 6.3, 12.18], [-7.12, 5.04, 13.96], [-5.34, 6.3, 13.96], [-5.34, 8.82, 13.96], [-5.34, 7.56, 15.74], [-7.12, 8.82, 15.74], [-7.12, 6.3, 15.74], [-7.12, 5.04, 17.52], [-5.34, 6.3, 17.52], [-5.34, 8.82, 17.52], [-5.34, 7.56, 19.3], [-7.12, 8.82, 19.3], [-7.12, 6.3, 19.3], [-7.15, 5.02, 20.98], [-5.63, 6.35, 21.17], [-5.18, 8.8, 21.09], [-5.32, 7.63, 22.88], [-6.63, 9.34, 22.97], [-7.16, 6.75, 23.28], [-7.22, 5.26, 24.63], [-4.71, 6.41, 24.67], [-6.4, 8.63, 25.58], [-10.69, 10.07, 7.04], [-1.78, 1.21, 6.79], [-1.78, 3.82, 6.78], [-1.78, 2.52, 8.44], [-10.69, 3.76, 8.61], [-3.56, 1.26, 8.61], [-3.56, 0.0, 10.46], [-1.78, 1.26, 10.39], [-1.78, 3.78, 10.39], [-1.78, 2.52, 12.18], [-3.56, 3.78, 12.18], [-0.0, 1.26, 12.18], [-3.56, 0.0, 13.96], [-1.78, 1.26, 13.96], [-1.78, 3.78, 13.96], [-1.78, 2.52, 15.74], [-3.56, 3.78, 15.74], [-3.56, 1.26, 15.74], [-3.56, 0.0, 17.52], [-1.78, 1.26, 17.52], [-1.78, 3.78, 17.52], [-1.78, 2.52, 19.3], [-3.56, 3.78, 19.3], [-3.56, 1.26, 19.3], [-3.57, 0.06, 21.05], [-1.64, 1.21, 21.1], [-1.85, 3.75, 21.06], [-1.77, 2.41, 22.78], [-3.38, 3.89, 23.18], [-3.65, 1.52, 22.5], [-3.18, 9.88, 25.07], [-1.79, 1.02, 24.2], [-1.64, 3.93, 25.59], [-10.69, 5.03, 7.04], [-1.78, 6.25, 6.79], [-1.78, 8.86, 6.78], [-1.78, 7.55, 8.44], [-10.69, 8.8, 8.61], [-3.56, 6.3, 8.61], [-3.56, 5.04, 10.46], [-1.78, 6.3, 10.39], [-1.78, 8.82, 10.39], [-1.78, 7.56, 12.18], [-3.56, 8.82, 12.18], [-0.0, 6.3, 12.18], [-3.56, 5.04, 13.96], [-1.78, 6.3, 13.96], [-1.78, 8.82, 13.96], [-1.78, 7.56, 15.74], [-3.56, 8.82, 15.74], [-3.56, 6.3, 15.74], [-3.56, 5.04, 17.52], [-1.78, 6.3, 17.52], [-1.78, 8.82, 17.52], [-1.78, 7.56, 19.3], [-3.56, 8.82, 19.3], [-3.56, 6.3, 19.3], [-3.51, 5.06, 21.05], [-1.67, 6.26, 21.06], [-1.98, 8.78, 21.12], [-1.85, 7.48, 22.8], [-3.6, 8.87, 23.41], [-3.63, 6.63, 22.32], [-3.53, 4.68, 25.01], [-2.05, 6.11, 24.35], [-1.4, 8.84, 25.42], [-7.12, 10.07, 7.04], [-8.91, 1.21, 6.79], [-8.91, 3.82, 6.78], [-8.9, 2.52, 8.44], [-7.12, 3.76, 8.61], [-10.69, 1.26, 8.61], [-0.0, 0.0, 10.46], [-8.91, 1.26, 10.39], [-8.91, 3.78, 10.39], [-8.91, 2.52, 12.18], [0.0, 3.78, 12.18], [-7.12, 1.26, 12.18], [0.0, 0.0, 13.96], [-8.91, 1.26, 13.96], [-8.91, 3.78, 13.96], [-8.91, 2.52, 15.74], [0.0, 3.78, 15.74], [0.0, 1.26, 15.74], [0.0, 0.0, 17.52], [-8.91, 1.26, 17.52], [-8.91, 3.78, 17.52], [-8.91, 2.52, 19.3], [0.0, 3.78, 19.3], [0.0, 1.26, 19.3], [-10.57, 0.03, 21.13], [-8.79, 1.11, 21.09], [-9.02, 3.62, 21.17], [-8.84, 2.77, 23.09], [-0.26, 3.91, 23.04], [-10.43, 1.41, 22.91], [-10.66, 0.19, 24.66], [-9.04, 1.4, 25.25], [-8.86, 4.07, 24.58], [-7.12, 5.03, 7.04], [-8.91, 6.25, 6.79], [-8.91, 8.86, 6.78], [-8.9, 7.55, 8.44], [-7.12, 8.8, 8.61], [-10.69, 6.3, 8.61], [-0.0, 5.04, 10.46], [-8.91, 6.3, 10.39], [-8.91, 8.82, 10.39], [-8.91, 7.56, 12.18], [0.0, 8.82, 12.18], [-7.12, 6.3, 12.18], [0.0, 5.04, 13.96], [-8.91, 6.3, 13.96], [-8.91, 8.82, 13.96], [-8.91, 7.56, 15.74], [0.0, 8.82, 15.74], [0.0, 6.3, 15.74], [0.0, 5.04, 17.52], [-8.91, 6.3, 17.52], [-8.91, 8.82, 17.52], [-8.91, 7.56, 19.3], [0.0, 8.82, 19.3], [0.0, 6.3, 19.3], [-10.68, 5.01, 21.08], [-8.87, 6.18, 21.15], [-8.87, 8.69, 21.21], [-9.06, 7.61, 22.99], [-0.25, 8.92, 22.89], [-0.01, 6.4, 22.87], [-0.21, 5.24, 24.65], [-9.17, 6.48, 24.83], [-8.91, 9.17, 24.24], [-6.96, 1.74, 45.06], [-8.72, 9.55, 44.48], [-7.27, 6.96, 44.63], [-8.65, 4.39, 44.57], [-8.91, 1.23, 44.8], [-7.11, 8.76, 44.69], [-8.81, 6.13, 44.99], [-7.02, 3.68, 44.7], [-4.42, 6.81, 43.33], [-6.2, 4.34, 43.19], [-4.38, 1.84, 43.24], [-6.18, 9.37, 43.17], [-6.36, 6.24, 43.2], [-4.39, 3.78, 43.16], [-6.12, 1.16, 43.31], [-4.39, 8.88, 43.12], [-7.03, 1.81, 41.61], [-8.89, 9.45, 41.52], [-7.11, 6.87, 41.56], [-8.86, 4.34, 41.53], [-9.0, 1.27, 41.57], [-7.08, 8.82, 41.55], [-8.84, 6.2, 41.62], [-7.04, 3.87, 41.54], [-4.38, 6.86, 39.93], [-6.23, 4.43, 39.93], [-4.43, 1.84, 39.93], [-6.21, 9.37, 39.93], [-6.34, 6.32, 39.93], [-4.42, 3.78, 39.93], [-6.14, 1.14, 39.93], [-4.37, 8.93, 39.93], [-7.05, 1.83, 38.3], [-8.9, 9.46, 38.3], [-7.11, 6.88, 38.3], [-8.88, 4.33, 38.3], [-9.01, 1.28, 38.3], [-7.09, 8.82, 38.3], [-8.81, 6.18, 38.3], [-7.05, 3.89, 38.3], [-4.38, 6.86, 36.66], [-6.23, 4.43, 36.66], [-4.43, 1.84, 36.66], [-6.21, 9.37, 36.66], [-6.34, 6.32, 36.66], [-4.42, 3.78, 36.66], [-6.14, 1.14, 36.66], [-4.37, 8.93, 36.66], [-7.05, 1.83, 35.02], [-8.9, 9.46, 35.02], [-7.11, 6.88, 35.02], [-8.88, 4.33, 35.02], [-9.01, 1.28, 35.02], [-7.09, 8.82, 35.02], [-8.81, 6.18, 35.02], [-7.05, 3.89, 35.02], [-4.38, 6.86, 33.39], [-6.23, 4.43, 33.39], [-4.43, 1.84, 33.39], [-6.21, 9.37, 33.39], [-6.34, 6.32, 33.39], [-4.42, 3.78, 33.39], [-6.14, 1.14, 33.39], [-4.37, 8.93, 33.39], [-7.05, 1.8, 31.72], [-8.89, 9.45, 31.77], [-7.09, 6.88, 31.74], [-8.88, 4.34, 31.78], [-9.02, 1.27, 31.76], [-7.07, 8.81, 31.77], [-8.81, 6.19, 31.74], [-7.05, 3.87, 31.8], [-4.28, 6.83, 29.97], [-6.2, 4.41, 30.23], [-4.41, 1.85, 30.08], [-6.14, 9.34, 30.17], [-6.25, 6.3, 30.14], [-4.41, 3.8, 30.14], [-6.11, 1.12, 30.09], [-4.32, 8.9, 30.13], [-7.08, 1.78, 28.45], [-8.84, 9.41, 28.57], [-7.11, 6.79, 28.54], [-8.9, 4.3, 28.6], [-8.97, 1.21, 28.55], [-6.96, 8.73, 28.55], [-8.79, 6.15, 28.58], [-7.05, 3.82, 28.67], [-4.86, 7.13, 26.48], [-6.06, 4.38, 27.27], [-4.63, 1.89, 26.77], [-6.0, 9.48, 27.09], [-6.67, 6.0, 26.72], [-4.39, 3.75, 26.96], [-6.38, 1.13, 26.65], [-4.17, 9.08, 26.85], [-1.62, 1.74, 45.06], [-3.38, 9.55, 44.48], [-1.92, 6.96, 44.63], [-3.3, 4.39, 44.57], [-3.56, 1.23, 44.8], [-1.76, 8.76, 44.69], [-3.47, 6.13, 44.99], [-1.67, 3.68, 44.7], [-9.76, 6.81, 43.33], [-0.86, 4.34, 43.19], [-9.73, 1.84, 43.24], [-0.84, 9.37, 43.17], [-1.01, 6.24, 43.2], [-9.73, 3.78, 43.16], [-0.77, 1.16, 43.31], [-9.73, 8.88, 43.12], [-1.69, 1.81, 41.61], [-3.55, 9.45, 41.52], [-1.77, 6.87, 41.56], [-3.52, 4.34, 41.53], [-3.66, 1.27, 41.57], [-1.74, 8.82, 41.55], [-3.49, 6.2, 41.62], [-1.69, 3.87, 41.54], [-9.73, 6.86, 39.93], [-0.89, 4.43, 39.93], [-9.78, 1.84, 39.93], [-0.86, 9.37, 39.93], [-0.99, 6.32, 39.93], [-9.76, 3.78, 39.93], [-0.8, 1.14, 39.93], [-9.72, 8.93, 39.93], [-1.71, 1.83, 38.3], [-3.56, 9.46, 38.3], [-1.76, 6.88, 38.3], [-3.53, 4.33, 38.3], [-3.66, 1.28, 38.3], [-1.75, 8.82, 38.3], [-3.47, 6.18, 38.3], [-1.7, 3.89, 38.3], [-9.73, 6.86, 36.66], [-0.89, 4.43, 36.66], [-9.78, 1.84, 36.66], [-0.86, 9.37, 36.66], [-0.99, 6.32, 36.66], [-9.76, 3.78, 36.66], [-0.8, 1.14, 36.66], [-9.72, 8.93, 36.66], [-1.71, 1.83, 35.02], [-3.56, 9.46, 35.02], [-1.76, 6.88, 35.02], [-3.53, 4.33, 35.02], [-3.66, 1.28, 35.02], [-1.75, 8.82, 35.02], [-3.47, 6.18, 35.02], [-1.7, 3.89, 35.02], [-9.73, 6.86, 33.39], [-0.89, 4.43, 33.39], [-9.78, 1.84, 33.39], [-0.86, 9.37, 33.39], [-0.99, 6.32, 33.39], [-9.76, 3.78, 33.39], [-0.8, 1.14, 33.39], [-9.72, 8.93, 33.39], [-1.7, 1.81, 31.71], [-3.54, 9.45, 31.76], [-1.78, 6.87, 31.74], [-3.54, 4.34, 31.77], [-3.66, 1.28, 31.74], [-1.74, 8.82, 31.77], [-3.5, 6.2, 31.72], [-1.73, 3.88, 31.8], [-9.82, 6.85, 30.12], [-0.91, 4.39, 30.19], [-9.8, 1.82, 30.12], [-0.84, 9.36, 30.15], [-1.11, 6.28, 30.07], [-9.79, 3.76, 30.22], [-0.84, 1.14, 30.02], [-9.7, 8.9, 30.19], [-1.69, 1.77, 28.26], [-3.47, 9.46, 28.53], [-1.75, 6.81, 28.3], [-3.52, 4.36, 28.5], [-3.7, 1.29, 28.4], [-1.73, 8.74, 28.57], [-3.57, 6.24, 28.08], [-1.78, 3.82, 28.64], [-9.43, 6.9, 26.79], [-0.8, 4.35, 27.19], [-9.72, 1.85, 26.91], [-0.72, 9.21, 27.09], [-0.66, 6.17, 26.9], [-9.83, 3.64, 27.18], [-0.67, 0.97, 26.66], [-9.64, 8.84, 27.06]], "relaxed_positions_A": [[-3.56, 10.07, 7.04], [-5.34, 1.21, 6.79], [-5.34, 3.82, 6.78], [-5.34, 2.52, 8.44], [-3.56, 3.76, 8.61], [-7.12, 1.26, 8.61], [-7.13, 0.0, 10.46], [-5.34, 1.26, 10.39], [-5.34, 3.78, 10.39], [-5.34, 2.52, 12.18], [-7.12, 3.78, 12.18], [-3.56, 1.26, 12.18], [-7.12, 0.0, 13.96], [-5.34, 1.26, 13.96], [-5.34, 3.78, 13.96], [-5.34, 2.52, 15.74], [-7.12, 3.78, 15.74], [-7.12, 1.26, 15.74], [-7.12, 0.0, 17.52], [-5.34, 1.26, 17.52], [-5.34, 3.78, 17.52], [-5.34, 2.52, 19.3], [-7.12, 3.78, 19.3], [-7.12, 1.26, 19.3], [-7.07, 10.04, 21.05], [-5.54, 1.3, 21.09], [-5.21, 3.78, 21.17], [-5.28, 2.7, 22.97], [-7.14, 4.12, 22.78], [-7.07, 1.72, 23.4], [-7.31, 0.19, 24.76], [-4.2, 1.54, 25.06], [-5.57, 3.98, 24.63], [-3.56, 5.03, 7.04], [-5.34, 6.25, 6.79], [-5.34, 8.86, 6.78], [-5.34, 7.55, 8.44], [-3.56, 8.8, 8.61], [-7.12, 6.3, 8.61], [-7.13, 5.04, 10.46], [-5.34, 6.3, 10.39], [-5.34, 8.82, 10.39], [-5.34, 7.56, 12.18], [-7.12, 8.82, 12.18], [-3.56, 6.3, 12.18], [-7.12, 5.04, 13.96], [-5.34, 6.3, 13.96], [-5.34, 8.82, 13.96], [-5.34, 7.56, 15.74], [-7.12, 8.82, 15.74], [-7.12, 6.3, 15.74], [-7.12, 5.04, 17.52], [-5.34, 6.3, 17.52], [-5.34, 8.82, 17.52], [-5.34, 7.56, 19.3], [-7.12, 8.82, 19.3], [-7.12, 6.3, 19.3], [-7.16, 5.02, 21.0], [-5.61, 6.32, 21.15], [-5.2, 8.78, 21.07], [-5.31, 7.63, 22.88], [-6.59, 9.35, 22.97], [-7.16, 6.74, 23.22], [-7.21, 5.3, 24.63], [-4.71, 6.43, 24.65], [-6.41, 8.63, 25.56], [-10.69, 10.07, 7.04], [-1.78, 1.21, 6.79], [-1.78, 3.82, 6.78], [-1.78, 2.52, 8.44], [-10.69, 3.76, 8.61], [-3.56, 1.26, 8.61], [-3.56, 0.0, 10.46], [-1.78, 1.26, 10.39], [-1.78, 3.78, 10.39], [-1.78, 2.52, 12.18], [-3.56, 3.78, 12.18], [0.0, 1.26, 12.18], [-3.56, 0.0, 13.96], [-1.78, 1.26, 13.96], [-1.78, 3.78, 13.96], [-1.78, 2.52, 15.74], [-3.56, 3.78, 15.74], [-3.56, 1.26, 15.74], [-3.56, 0.0, 17.52], [-1.78, 1.26, 17.52], [-1.78, 3.78, 17.52], [-1.78, 2.52, 19.3], [-3.56, 3.78, 19.3], [-3.56, 1.26, 19.3], [-3.58, 0.06, 21.08], [-1.65, 1.2, 21.1], [-1.84, 3.74, 21.05], [-1.77, 2.42, 22.78], [-3.38, 3.92, 23.16], [-3.65, 1.55, 22.48], [-3.18, 9.89, 25.05], [-1.78, 1.01, 24.17], [-1.65, 3.93, 25.58], [-10.69, 5.03, 7.04], [-1.78, 6.25, 6.79], [-1.78, 8.86, 6.78], [-1.78, 7.55, 8.44], [-10.69, 8.8, 8.61], [-3.56, 6.3, 8.61], [-3.56, 5.04, 10.46], [-1.78, 6.3, 10.39], [-1.78, 8.82, 10.39], [-1.78, 7.56, 12.18], [-3.56, 8.82, 12.18], [0.0, 6.3, 12.18], [-3.56, 5.04, 13.96], [-1.78, 6.3, 13.96], [-1.78, 8.82, 13.96], [-1.78, 7.56, 15.74], [-3.56, 8.82, 15.74], [-3.56, 6.3, 15.74], [-3.56, 5.04, 17.52], [-1.78, 6.3, 17.52], [-1.78, 8.82, 17.52], [-1.78, 7.56, 19.3], [-3.56, 8.82, 19.3], [-3.56, 6.3, 19.3], [-3.52, 5.06, 21.08], [-1.67, 6.24, 21.06], [-1.97, 8.77, 21.09], [-1.85, 7.49, 22.81], [-3.59, 8.91, 23.37], [-3.62, 6.66, 22.3], [-3.53, 4.68, 25.01], [-2.07, 6.11, 24.32], [-1.41, 8.83, 25.39], [-7.12, 10.07, 7.04], [-8.91, 1.21, 6.79], [-8.91, 3.82, 6.78], [-8.9, 2.52, 8.44], [-7.12, 3.76, 8.61], [-10.69, 1.26, 8.61], [-0.0, 0.0, 10.46], [-8.91, 1.26, 10.39], [-8.91, 3.78, 10.39], [-8.91, 2.52, 12.18], [0.0, 3.78, 12.18], [-7.12, 1.26, 12.18], [0.0, 0.0, 13.96], [-8.91, 1.26, 13.96], [-8.91, 3.78, 13.96], [-8.91, 2.52, 15.74], [0.0, 3.78, 15.74], [0.0, 1.26, 15.74], [0.0, 0.0, 17.52], [-8.91, 1.26, 17.52], [-8.91, 3.78, 17.52], [-8.91, 2.52, 19.3], [0.0, 3.78, 19.3], [0.0, 1.26, 19.3], [-10.57, 0.03, 21.15], [-8.79, 1.11, 21.06], [-9.02, 3.62, 21.17], [-8.85, 2.79, 23.12], [-0.25, 3.91, 23.04], [-10.43, 1.41, 22.88], [-10.66, 0.19, 24.65], [-9.04, 1.43, 25.22], [-8.85, 4.1, 24.58], [-7.12, 5.03, 7.04], [-8.91, 6.25, 6.79], [-8.91, 8.86, 6.78], [-8.9, 7.55, 8.44], [-7.12, 8.8, 8.61], [-10.69, 6.3, 8.61], [-0.0, 5.04, 10.46], [-8.91, 6.3, 10.39], [-8.91, 8.82, 10.39], [-8.91, 7.56, 12.18], [0.0, 8.82, 12.18], [-7.12, 6.3, 12.18], [0.0, 5.04, 13.96], [-8.91, 6.3, 13.96], [-8.91, 8.82, 13.96], [-8.91, 7.56, 15.74], [0.0, 8.82, 15.74], [0.0, 6.3, 15.74], [0.0, 5.04, 17.52], [-8.91, 6.3, 17.52], [-8.91, 8.82, 17.52], [-8.91, 7.56, 19.3], [0.0, 8.82, 19.3], [0.0, 6.3, 19.3], [-10.68, 5.0, 21.11], [-8.88, 6.17, 21.14], [-8.86, 8.68, 21.2], [-9.07, 7.61, 22.99], [-0.25, 8.92, 22.88], [-0.02, 6.4, 22.87], [-0.22, 5.27, 24.67], [-9.16, 6.5, 24.81], [-8.9, 9.19, 24.19], [-6.95, 1.74, 45.05], [-8.71, 9.55, 44.48], [-7.26, 6.96, 44.63], [-8.64, 4.39, 44.57], [-8.9, 1.23, 44.8], [-7.1, 8.76, 44.69], [-8.8, 6.13, 44.99], [-7.01, 3.68, 44.7], [-4.41, 6.81, 43.32], [-6.2, 4.34, 43.18], [-4.38, 1.84, 43.24], [-6.17, 9.37, 43.17], [-6.35, 6.24, 43.19], [-4.38, 3.78, 43.16], [-6.11, 1.15, 43.31], [-4.38, 8.88, 43.11], [-7.03, 1.81, 41.61], [-8.88, 9.45, 41.51], [-7.11, 6.87, 41.56], [-8.85, 4.34, 41.52], [-9.0, 1.27, 41.57], [-7.08, 8.82, 41.54], [-8.83, 6.2, 41.62], [-7.03, 3.87, 41.53], [-4.38, 6.86, 39.93], [-6.23, 4.42, 39.93], [-4.43, 1.84, 39.93], [-6.2, 9.36, 39.93], [-6.33, 6.31, 39.93], [-4.41, 3.78, 39.93], [-6.14, 1.14, 39.93], [-4.37, 8.93, 39.93], [-7.05, 1.82, 38.29], [-8.9, 9.46, 38.29], [-7.1, 6.88, 38.29], [-8.87, 4.33, 38.29], [-9.0, 1.28, 38.29], [-7.09, 8.82, 38.29], [-8.81, 6.18, 38.29], [-7.04, 3.89, 38.29], [-4.38, 6.86, 36.66], [-6.23, 4.42, 36.65], [-4.43, 1.84, 36.66], [-6.2, 9.36, 36.65], [-6.33, 6.31, 36.66], [-4.41, 3.78, 36.66], [-6.14, 1.14, 36.66], [-4.37, 8.93, 36.66], [-7.05, 1.82, 35.02], [-8.9, 9.46, 35.02], [-7.1, 6.88, 35.02], [-8.87, 4.33, 35.02], [-9.0, 1.28, 35.02], [-7.09, 8.82, 35.02], [-8.81, 6.18, 35.02], [-7.04, 3.89, 35.02], [-4.38, 6.86, 33.38], [-6.23, 4.42, 33.38], [-4.43, 1.84, 33.38], [-6.2, 9.36, 33.38], [-6.33, 6.31, 33.38], [-4.41, 3.78, 33.38], [-6.14, 1.14, 33.38], [-4.37, 8.93, 33.38], [-7.04, 1.79, 31.72], [-8.89, 9.45, 31.76], [-7.08, 6.88, 31.74], [-8.88, 4.33, 31.78], [-9.01, 1.26, 31.75], [-7.06, 8.82, 31.75], [-8.8, 6.19, 31.73], [-7.05, 3.86, 31.79], [-4.26, 6.81, 29.96], [-6.2, 4.41, 30.22], [-4.4, 1.86, 30.06], [-6.13, 9.34, 30.16], [-6.23, 6.3, 30.13], [-4.4, 3.82, 30.12], [-6.1, 1.12, 30.06], [-4.31, 8.88, 30.11], [-7.08, 1.78, 28.43], [-8.84, 9.4, 28.55], [-7.11, 6.8, 28.55], [-8.9, 4.31, 28.59], [-8.97, 1.21, 28.53], [-6.95, 8.74, 28.53], [-8.78, 6.16, 28.58], [-7.06, 3.82, 28.65], [-4.86, 7.13, 26.47], [-6.07, 4.38, 27.25], [-4.63, 1.9, 26.75], [-6.0, 9.48, 27.07], [-6.69, 5.99, 26.69], [-4.4, 3.76, 26.94], [-6.38, 1.14, 26.61], [-4.17, 9.09, 26.82], [-1.61, 1.74, 45.05], [-3.37, 9.55, 44.48], [-1.92, 6.96, 44.63], [-3.3, 4.39, 44.57], [-3.56, 1.23, 44.8], [-1.76, 8.76, 44.69], [-3.46, 6.13, 44.99], [-1.67, 3.68, 44.7], [-9.75, 6.81, 43.32], [-0.85, 4.34, 43.18], [-9.72, 1.84, 43.24], [-0.83, 9.37, 43.17], [-1.01, 6.24, 43.19], [-9.72, 3.78, 43.16], [-0.77, 1.15, 43.31], [-9.73, 8.88, 43.11], [-1.68, 1.81, 41.61], [-3.54, 9.45, 41.51], [-1.77, 6.87, 41.56], [-3.51, 4.34, 41.52], [-3.65, 1.27, 41.57], [-1.73, 8.82, 41.54], [-3.49, 6.2, 41.62], [-1.69, 3.87, 41.53], [-9.72, 6.86, 39.93], [-0.88, 4.42, 39.93], [-9.77, 1.84, 39.93], [-0.86, 9.36, 39.93], [-0.99, 6.31, 39.93], [-9.76, 3.78, 39.93], [-0.79, 1.14, 39.93], [-9.71, 8.93, 39.93], [-1.7, 1.82, 38.29], [-3.56, 9.46, 38.29], [-1.76, 6.88, 38.29], [-3.53, 4.33, 38.29], [-3.66, 1.28, 38.29], [-1.74, 8.82, 38.29], [-3.46, 6.18, 38.29], [-1.7, 3.89, 38.29], [-9.72, 6.86, 36.66], [-0.88, 4.42, 36.65], [-9.77, 1.84, 36.66], [-0.86, 9.36, 36.65], [-0.99, 6.31, 36.66], [-9.76, 3.78, 36.66], [-0.79, 1.14, 36.66], [-9.71, 8.93, 36.66], [-1.7, 1.82, 35.02], [-3.56, 9.46, 35.02], [-1.76, 6.88, 35.02], [-3.53, 4.33, 35.02], [-3.66, 1.28, 35.02], [-1.74, 8.82, 35.02], [-3.46, 6.18, 35.02], [-1.7, 3.89, 35.02], [-9.72, 6.86, 33.38], [-0.88, 4.42, 33.38], [-9.77, 1.84, 33.38], [-0.86, 9.36, 33.38], [-0.99, 6.31, 33.38], [-9.76, 3.78, 33.38], [-0.79, 1.14, 33.38], [-9.71, 8.93, 33.38], [-1.7, 1.8, 31.71], [-3.54, 9.45, 31.75], [-1.78, 6.88, 31.74], [-3.53, 4.34, 31.77], [-3.66, 1.27, 31.72], [-1.73, 8.82, 31.76], [-3.49, 6.2, 31.71], [-1.72, 3.86, 31.79], [-9.82, 6.83, 30.11], [-0.92, 4.39, 30.18], [-9.8, 1.83, 30.11], [-0.84, 9.35, 30.13], [-1.13, 6.28, 30.05], [-9.79, 3.77, 30.21], [-0.84, 1.14, 30.0], [-9.7, 8.89, 30.17], [-1.68, 1.77, 28.25], [-3.47, 9.46, 28.51], [-1.75, 6.81, 28.27], [-3.52, 4.35, 28.48], [-3.7, 1.29, 28.37], [-1.72, 8.74, 28.54], [-3.58, 6.23, 28.03], [-1.78, 3.82, 28.62], [-9.41, 6.89, 26.79], [-0.8, 4.35, 27.17], [-9.73, 1.86, 26.89], [-0.72, 9.21, 27.06], [-0.66, 6.17, 26.85], [-9.83, 3.65, 27.16], [-0.67, 0.96, 26.63], [-9.64, 8.83, 27.03]], "largest_force_eV_per_A": 0.036}, "notes_on_the_results": {"warnings": ["The joined cell has rearranged, moving an atom of O in HfO₂ by 1.4 Å, and another search could end elsewhere.", "The crystals have begun to react or mix, and the values include that. These atoms have lost at least half of their shortest bonds to their own crystal, and are bonded to the other: 1 O of HfO₂ (from Hf to Al)."]}, "run_times": ["structure search with the learned potential PET-MAD and D3 (390 atoms): 1,604 s on 16 vCPUs (AMD EPYC).", "r²SCAN+rVV10 potentials and edges of a bulk crystal in our DFT code, 2 runs (3 to 8 atoms): 4 to 7 s each on 16 vCPUs (AMD EPYC, Intel Xeon).", "HSE06 band edges of a bulk crystal in our DFT code, 2 runs (3 to 8 atoms): 8 s each on 16 vCPUs (AMD EPYC, Intel Xeon).", "r²SCAN+rVV10 relaxation of a slab in our DFT code, 3 runs (192 to 390 atoms): 103 to 1,811 s each on 16 vCPUs (AMD EPYC, Intel Xeon).", "r²SCAN+rVV10 single point of a slab in our DFT code, 3 runs (192 to 390 atoms): 42 to 792 s each on 16 vCPUs (Intel Xeon)."]}